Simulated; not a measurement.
{"reaction": "HfF4 + CH3CH(CH3)OH → Hf(CH3CH(CH3)O)F3 + HF", "what": "Protolysis in the gas: the CH3CH(CH3)O of CH3CH(CH3)OH takes the place of F on Hf, and that leaves with its H.", "abbreviations": {"CH3CH(CH3)O": "isopropoxide"}, "about": "One reaction of two uncharged molecules in the gas. The first is a precursor for atomic layer or chemical vapour deposition, a fragment of one or the product of its earlier exchanges, and the other a co-reactant, etchant, by-product or radical that it may meet. Such reactions run where doses overlap, and are only analogues of those on a surface. The reaction was listed by rule, so the same pair may react faster in another way, and its molecules may never have been made. Each is taken as a monomer, though some, such as BH3 and many of Al's, dimerise. Formulas show which atoms are joined, and no multiple bonds.", "method": {"program": "PySCF 2.15.1, in Gaussian basis sets with density fitting. Elements beyond Kr have scalar-relativistic core potentials, and lighter ones no relativity.", "search": "The learned potential OrbMol-v2 searched each molecule's shapes, conformers and spins. It sought the path from random guesses with the bonds half made, and by drawing the free molecules together, and followed each saddle down on both sides. Isomers of one complex are taken to interconvert freely.", "structures": "The lowest few forms of each molecule and the lowest path's saddles were relaxed in ωB97X-D3(BJ), in def2-TZVP with def2-SVP on C and H. So were that path's intermediates, and the reactants' complex and the deepest one where the potential binds them by over 34 kJ/mol, in one whole spin. That functional also gave the harmonic vibrations (by finite differences), the dipoles, the Mayer bond orders and the Hirshfeld charges, whose free atoms are spherical, spin-restricted Hartree–Fock ones.", "energies": "Single points on those structures in def2-TZVPD, with no counterpoise correction. ωB97M-V is the main method, and each molecule has the spin that is lowest in it. Open shells are unrestricted, and so is a singlet saddle, pair's complex or molecule with a partly filled d shell, where ωB97X-D3(BJ) finds that lower. Those states were tested for stability only in that functional, from which the others start. The d⁰ molecules of Cr, Ru and Os were tested too, unless a doubt says otherwise, but are taken as open shells only where all four functionals prefer that by 8 kJ/mol or more, since exact exchange favours it. Other singlet molecules are restricted and untested. r²SCAN has no exact exchange, and usually puts barriers too low. Spin–orbit coupling is left out, but for the levels of free O, OH and halogen atoms, which are from separate first-order PBE0 runs in our DFT code.", "CCSD(T)": "On restricted Hartree–Fock orbitals with a frozen core, in def2-TZVPP, plus MP2's change on going to def2-QZVPP. It isn't extrapolated to a complete basis. Transition metals' outer s and p shells, and the d shells of Ga to Br and In to I, are correlated in these valence bases with no counterpoise correction, which overbinds their saddles and complexes (by up to 26 kJ/mol, or 39%, in a few tests in MP2).", "thermal_terms": "Ideal gases at 1 bar, of rigid rotors with unscaled harmonic vibrations, each in one conformer. The entropy of modes under about 100 cm⁻¹ is damped by Grimme's formula. All the methods share these terms.", "rates": "Transition-state theory from the free reactants over each saddle, with Eckart's tunnelling. That is in series with their meeting, as hard spheres 5 Å across, and with the products' parting, by detailed balance with such a meeting (or for a single product, with its falling apart at kT/h). They're forward rates, in the limit of high pressure, with any complex in a steady state. An error of 10 kJ/mol changes one eightfold at 300 °C. The shared entropies' error can be tenfold too, and isn't in the spread."}, "known_errors": ["Against measurements on small molecules, ωB97M-V missed three of our five marks. Its reaction enthalpies are off by 7 kJ/mol on average (8%) in 27 cases with no transition metal, which passed, and by 20 (24%) in 14 with one, which missed. Its 16 rates of abstraction are off threefold on average, which passed. Its 12 other rates are off twentyfold, and their changes between like cases by 106%, which missed. The worst are its only two of transition metals: Ti(NMe2)4 with NH3 is ten million times too slow, for no known reason, and Fe(CO)4 with H2, which changes spin, 20,000 times too fast. Its 20 activation energies are off by 7 kJ/mol (42%), which missed. In that order CCSD(T), which lacks that Ti case, is off by 6%, 16%, elevenfold, eightfold and 21%. Four more cases have no calculated rate. Nearly all the rates are of silanes and germanes, and none is of Mo, W, Ru, Rh or Ir, nor of an exchange between centres, a silylation, an addition to an oxo or a transfer of O.", "In 47 random cases with a rate, most of them small, a separate search from other random starts gave one over ten times higher in 1 (2%), by 300,000 times, and over ten times lower in 2.", "DFT refines only the potential's lowest saddle for a stage, unless that fails. "], "molecules": {"HfF4": {"spin": "singlet", "reacting_bonds": ["Hf–F 1.90 Å, order 0.98"], "charges_e": ["Hf +1.07"], "dipole_D": 0.01, "symmetry_number": 12}, "CH3CH(CH3)OH": {"spin": "singlet", "reacting_bonds": ["H–O 0.96 Å, order 0.98"], "dipole_D": 1.7, "symmetry_number": 1}, "Hf(CH3CH(CH3)O)F3": {"spin": "singlet", "reacting_bonds": ["Hf–O 1.90 Å, order 1.07"], "charges_e": ["Hf +0.98"], "dipole_D": 3.36, "symmetry_number": 1}, "HF": {"spin": "singlet", "reacting_bonds": ["H–F 0.93 Å, order 0.97"], "dipole_D": 1.9, "symmetry_number": 1}}, "reaction_enthalpy_at_298_K_kJ_mol": {"ωB97M-V": 27.0, "PW6B95-D3(BJ)": 24.1, "PBE0-D3(BJ)": 25.0, "r²SCAN-D4": 31.5, "CCSD(T)": 20.3, "range": "11.2 kJ/mol, 44% of their mean size", "signs": "agree"}, "of_which_zero_point_kJ_mol": -7.1, "reaction_entropy_at_298_K_J_mol_K": -6.0, "ωB97M-V_reaction_free_energy_at_1_bar_kJ_mol": {"100 °C": 30.2, "200 °C": 32.0, "300 °C": 33.8, "400 °C": 35.8}, "paths": [{"whole_spin": "singlet", "tries": 160, "path": "The lowest found. A lower one may exist.", "stages": [{"imaginary_mode_cm-1": "84i", "enthalpy_over_the_free_reactants_at_298_K_kJ_mol": {"ωB97M-V": -15.1, "PW6B95-D3(BJ)": -11.4, "PBE0-D3(BJ)": -14.2, "r²SCAN-D4": -18.2, "CCSD(T)": -19.7, "range": "8.3 kJ/mol, 53% of their mean size", "signs": "agree"}, "of_which_zero_point_kJ_mol": -1.7, "entropy_at_298_K_J_mol_K": -169.6, "parting": ["Hf–F 2.31 Å, order 0.33", "H–O 1.39 Å, order 0.24"], "forming": ["Hf–O 2.03 Å, order 0.76", "H–F 1.04 Å, order 0.68"], "charge_on_the_first_reactants_atoms_e": -0.08, "structure_Å": "Hf 0.00 0.00 0.00; F 1.11 0.55 1.46; F -0.96 0.00 -2.10; F -1.75 0.11 0.75; F 0.62 -1.78 -0.33; C 1.07 3.61 -0.31; H 1.21 3.18 0.70; H 1.71 4.50 -0.39; H 0.02 3.91 -0.43; C 1.45 2.58 -1.37; H 1.30 3.02 -2.37; C 2.89 2.10 -1.24; H 3.12 1.35 -2.01; H 3.05 1.65 -0.25; H 3.59 2.94 -1.36; O 0.57 1.46 -1.29; H -0.33 0.81 -2.14"}], "lowest_complexes_found": [{"what": "the reactants' complex", "enthalpy_over_the_free_reactants_at_298_K_kJ_mol": {"ωB97M-V": -96.3, "PW6B95-D3(BJ)": -92.5, "PBE0-D3(BJ)": -88.4, "r²SCAN-D4": -93.0, "range": "7.9 kJ/mol, 9% of their mean size", "signs": "agree"}, "entropy_at_298_K_J_mol_K": -156.6, "parting": ["Hf–F 1.94 Å, order 0.88", "H–O 0.97 Å, order 0.94"], "forming": ["Hf–O 2.31 Å, order 0.31", "H–F 2.34 Å, order 0.00"], "charge_on_the_first_reactants_atoms_e": -0.27}]}], "rates": {"°C": [100, 200, 300, 400], "log10_rate_constant_cm3_per_molecule_and_s": {"ωB97M-V": [-13.7, -13.7, -14.0, -14.1], "PW6B95-D3(BJ)": [-13.9, -14.1, -14.3, -14.4], "PBE0-D3(BJ)": [-13.6, -13.8, -14.0, -14.2], "r²SCAN-D4": [-14.2, -13.6, -13.7, -13.9], "CCSD(T)": [-12.9, -13.2, -13.5, -13.7], "range": [1.3, 0.9, 0.8, 0.7]}, "ωB97M-V_log10_chance_per_collision": [-4.2, -4.3, -4.5, -4.7], "ωB97M-V_limited_at_300_°C_by": "a saddle", "ωB97M-V_tunnelling_factor_at_the_highest_saddle": [1.0, 1.0, 1.0, 1.0]}, "doubts": ["Some of these results are doubtful; see the notes after them."], "notes_on_the_results": {"doubts": ["Its highest saddle lies below the free reactants in electronic energy, where transition-state theory overstates the rate. No barrier was sought on the way into the complex before it."]}, "run_times": ["search over shapes, conformers and spins, with the learned potential OrbMol-v2, 4 runs (2 to 15 atoms): 12 to 44 s each on 4 vCPUs (AMD EPYC).", "ωB97X-D3(BJ) relaxations and vibrations, and single points in four functionals, in PySCF, 2 runs (5 to 15 atoms): 80 to 873 s each on 8 vCPUs (AMD EPYC).", "ωB97X-D3(BJ) relaxations and vibrations, and single points in four functionals, in PySCF, 2 runs (2 to 12 atoms): 10 to 201 s each on 4 vCPUs (AMD EPYC).", "search for a reaction's path, with the learned potential OrbMol-v2, 2 runs (17 atoms): 409 to 545 s each on 16 vCPUs (AMD EPYC).", "ωB97X-D3(BJ) saddle search and vibrations, and single points in four functionals, in PySCF (17 atoms): 1,397 s on 8 vCPUs (AMD EPYC).", "ωB97X-D3(BJ) relaxation of a complex, its vibrations, and single points in four functionals, in PySCF (17 atoms): 1,071 s on 8 vCPUs (AMD EPYC).", "CCSD(T) in a triple-zeta basis, and MP2 in that and a quadruple-zeta one, in PySCF, 2 runs (15 to 17 atoms): 2,078 to 4,377 s each on 32 vCPUs (AMD EPYC).", "CCSD(T) in a triple-zeta basis, and MP2 in that and a quadruple-zeta one, in PySCF, 2 runs (5 to 12 atoms): 209 to 253 s each on 8 vCPUs (AMD EPYC, Intel Xeon).", "CCSD(T) in a triple-zeta basis, and MP2 in that and a quadruple-zeta one, in PySCF (2 atoms): 4 s on 4 vCPUs (AMD EPYC)."]}